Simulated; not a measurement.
{"series": "Bi clusters on monolayer h-BN", "what_changes": "the number of atoms", "about": "These values are gathered from the members' own records, and the series may have further members that aren't given here. A pair of members is compared in the methods that have both. The methods disagree on it if two put it in opposite orders, each by more than any stated margin, and it's otherwise too close to tell if one is within that margin. Signs are counted likewise. A percentage is null where the mean size is within the margin. Agreement between methods doesn't show that they're right.", "quantities": [{"quantity": "binding of the last atom, against a lone adatom, in eV", "methods_and_checks": ["Slab DFT in our DFT code, on the lowest flat and heaped clusters that a search with learned potentials and DFT found. Each semilocal method relaxed those, and any hybrid's or VASP's values are single points. A positive binding is a gain. One that breaks or much stretches a bond of the slab counts as reacted, and is used only where no other was found, or where most clusters react. A cluster is heaped if an atom sits on top of others, or stands over 1.2 Å above one and clearly further from the slab, so an upright one counts. Any other is called flat, and can be tilted, puckered or even three-dimensional. Either may be a saddle. This method missed our own marks against measurements. In r²SCAN+rVV10, dimers' binding on metals had a median error of 47% (0.09 eV; always guessing the measured median gives 34%), too strong in 6 of 14, with the right sign in 10 of 11 changes over 0.1 eV. Lone atoms' binding, nearly all on metals, had a median error of 26% (0.53 eV; always guessing the measured median gives 15%), too strong in 21 of 26, with the right sign in 48 of 62 changes over 0.1 eV. Whether the flat cluster of six is the lower gave the observed wetting in 50 of 59 pairs, and wrongly said 'wets' in 9 and 'does not wet' in 0, while guessing that metals alone are wetted gets 50. No nitride, silica or passivated face was among these. The search can miss a form's lowest cluster, and the slab, its mesh or a sheet's cell can be too small. A search of twice the effort from another seed, on 25 random pairs whose surface mostly stays intact, ended over 0.1 eV lower for 8 of 129 structures and as much higher for 1 (by at most 1.2 eV, or 11% of that one's binding against free atoms). It found 6 forms that the first hadn't, and missed 3. With a denser mesh (and a metal one layer thicker) or a wider sheet, the binding per atom of 12 clusters of four against free atoms moved by at most 0.09 eV (2%). Heaped less flat moved by at most 0.11 eV (10% of its mean size), but for one case whose new search missed the lowest heap, by 2.0 eV."], "members": [{"member": "2 atoms", "r²SCAN+rVV10": 2.23, "PBEsol": 3.08, "rev-vdW-DF2": 2.91, "HSE06+D3(BJ)": 2.31}, {"member": "3 atoms", "r²SCAN+rVV10": 2.13, "PBEsol": 2.47, "rev-vdW-DF2": 2.22}, {"member": "4 atoms", "r²SCAN+rVV10": 3.29, "PBEsol": 4.0, "rev-vdW-DF2": 3.58}, {"member": "5 atoms", "note": "Its own record lists doubts.", "r²SCAN+rVV10": 1.25, "PBEsol": 1.63, "rev-vdW-DF2": 1.46}, {"member": "6 atoms", "note": "Its own record lists doubts.", "r²SCAN+rVV10": 2.33, "PBEsol": 2.92, "rev-vdW-DF2": 2.65}], "agreement": {"margin": 0.05, "all methods": {"on_each_member's_sign": {"agree": 5, "disagree": 0}, "on_each_pair's_order": {"agree": 9, "disagree": 1}}, "PBEsol against r²SCAN+rVV10": {"on_each_member's_sign": {"agree": 5, "disagree": 0}, "on_each_pair's_order": {"agree": 9, "disagree": 1}, "mean_difference": 0.574, "mean_absolute_difference_as_percent_of_the_mean_size": 25.6, "mean_absolute_difference_in_changes_between_members_as_percent_of_their_mean_size": 31.5}, "rev-vdW-DF2 against r²SCAN+rVV10": {"on_each_member's_sign": {"agree": 5, "disagree": 0}, "on_each_pair's_order": {"agree": 9, "disagree": 1}, "mean_difference": 0.318, "mean_absolute_difference_as_percent_of_the_mean_size": 14.2, "mean_absolute_difference_in_changes_between_members_as_percent_of_their_mean_size": 30.1}}}, {"quantity": "heaped less flat, for the whole cluster (positive if flat is lower), in eV", "methods_and_checks": ["Slab DFT in our DFT code, on the lowest flat and heaped clusters that a search with learned potentials and DFT found. Each semilocal method relaxed those, and any hybrid's or VASP's values are single points. A positive binding is a gain. One that breaks or much stretches a bond of the slab counts as reacted, and is used only where no other was found, or where most clusters react. A cluster is heaped if an atom sits on top of others, or stands over 1.2 Å above one and clearly further from the slab, so an upright one counts. Any other is called flat, and can be tilted, puckered or even three-dimensional. Either may be a saddle. This method missed our own marks against measurements. In r²SCAN+rVV10, dimers' binding on metals had a median error of 47% (0.09 eV; always guessing the measured median gives 34%), too strong in 6 of 14, with the right sign in 10 of 11 changes over 0.1 eV. Lone atoms' binding, nearly all on metals, had a median error of 26% (0.53 eV; always guessing the measured median gives 15%), too strong in 21 of 26, with the right sign in 48 of 62 changes over 0.1 eV. Whether the flat cluster of six is the lower gave the observed wetting in 50 of 59 pairs, and wrongly said 'wets' in 9 and 'does not wet' in 0, while guessing that metals alone are wetted gets 50. No nitride, silica or passivated face was among these. The search can miss a form's lowest cluster, and the slab, its mesh or a sheet's cell can be too small. A search of twice the effort from another seed, on 25 random pairs whose surface mostly stays intact, ended over 0.1 eV lower for 8 of 129 structures and as much higher for 1 (by at most 1.2 eV, or 11% of that one's binding against free atoms). It found 6 forms that the first hadn't, and missed 3. With a denser mesh (and a metal one layer thicker) or a wider sheet, the binding per atom of 12 clusters of four against free atoms moved by at most 0.09 eV (2%). Heaped less flat moved by at most 0.11 eV (10% of its mean size), but for one case whose new search missed the lowest heap, by 2.0 eV."], "members": [{"member": "3 atoms", "r²SCAN+rVV10": 0.13, "PBEsol": 0.05, "rev-vdW-DF2": 0.13}, {"member": "4 atoms", "r²SCAN+rVV10": -1.51, "PBEsol": -1.87, "rev-vdW-DF2": -1.66, "HSE06+D3(BJ)": -1.57}, {"member": "5 atoms", "note": "Its own record lists doubts.", "r²SCAN+rVV10": -0.92, "PBEsol": -1.11, "rev-vdW-DF2": -0.83}, {"member": "6 atoms", "note": "Its own record lists doubts.", "r²SCAN+rVV10": -2.06, "PBEsol": -2.48, "rev-vdW-DF2": -2.1, "HSE06+D3(BJ)": -2.14}], "agreement": {"margin": 0.05, "all methods": {"on_each_member's_sign": {"agree": 3, "disagree": 0, "too_close_to_tell": 1}, "on_each_pair's_order": {"agree": 6, "disagree": 0}}, "PBEsol against r²SCAN+rVV10": {"on_each_member's_sign": {"agree": 3, "disagree": 0, "too_close_to_tell": 1}, "on_each_pair's_order": {"agree": 6, "disagree": 0}, "mean_difference": -0.263, "mean_absolute_difference_as_percent_of_the_mean_size": 22.7, "mean_absolute_difference_in_changes_between_members_as_percent_of_their_mean_size": 16.6}, "rev-vdW-DF2 against r²SCAN+rVV10": {"on_each_member's_sign": {"agree": 4, "disagree": 0}, "on_each_pair's_order": {"agree": 6, "disagree": 0}, "mean_difference": -0.025, "mean_absolute_difference_as_percent_of_the_mean_size": 6.1, "mean_absolute_difference_in_changes_between_members_as_percent_of_their_mean_size": 10.6}, "HSE06+D3(BJ) against r²SCAN+rVV10": {"on_each_member's_sign": {"agree": 2, "disagree": 0}, "on_each_pair's_order": {"agree": 1, "disagree": 0}, "mean_difference": -0.07, "mean_absolute_difference_as_percent_of_the_mean_size": 3.9, "mean_absolute_difference_in_changes_between_members_as_percent_of_their_mean_size": 3.6}}}]}